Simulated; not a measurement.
{"series": "Adsorption of the compounds SiX4 on fluorinated monoclinic ZrO₂(-111), with 18.0 F per nm²", "what_changes": "the ligands", "about": "These values are gathered from the members' own records, and the series may have further members that aren't given here. A pair of members is compared in the methods that have both. The methods disagree on it if two put it in opposite orders, each by more than any stated margin, and it's otherwise too close to tell if one is within that margin. Signs are counted likewise. A percentage is null where the mean size is within the margin. Agreement between methods doesn't show that they're right.", "quantities": [{"quantity": "adsorption energy, in eV", "methods_and_checks": ["Plane-wave PAW DFT, with one adsorbate in a periodic slab's cell. A learned potential proposed the poses, r²SCAN+rVV10 relaxed the best, and the other functionals took its lowest structure, which they relaxed again on metals and left as it was elsewhere, so another form may be lower in them. Each value is for the lowest structure found in which the adsorbate stays whole, counted from the clean slab and the free adsorbate, and is negative for binding. A member that reacted in every start, or in effect in its lowest structure, is missing. Reactions weren't searched for and no barrier was calculated, so a member with no remark on a lower product may be only metastable too. Members can also differ in their cell, as each one's coverage shows, and unlike surfaces in their slab's thickness and in how fully they're ended."], "members": [{"member": "SiH4", "note": "0.8 per nm²; H partly bonded to the surface's Zr at 2.45 Å; counted from a metastable form of the clean slab; its class is unchecked against measurements", "r²SCAN+rVV10": -0.31, "rev-vdW-DF2": -0.23, "RPBE-D3": -0.18, "HSE06-D3": -0.38, "ωB97M-V": -0.34}, {"member": "SiF4", "note": "0.8 per nm²; F bonded to the surface's Zr at 2.64 Å; counted from a metastable form of the clean slab; its class is unchecked against measurements", "r²SCAN+rVV10": -0.47, "rev-vdW-DF2": -0.27, "RPBE-D3": -0.14, "HSE06-D3": -0.42, "ωB97M-V": -0.46}, {"member": "SiCl4", "note": "0.8 per nm²; no bond to the surface; counted from a metastable form of the clean slab; its class is unchecked against measurements", "r²SCAN+rVV10": -0.46, "rev-vdW-DF2": -0.35, "RPBE-D3": -0.37, "HSE06-D3": -0.59, "ωB97M-V": -0.5}, {"member": "SiMe4", "note": "0.8 per nm²; H partly bonded to the surface's Zr at 2.73 Å; counted from a metastable form of the clean slab; its class is unchecked against measurements", "r²SCAN+rVV10": -0.43, "rev-vdW-DF2": -0.32, "RPBE-D3": -0.35, "HSE06-D3": -0.52, "ωB97M-V": -0.46}, {"member": "Si(OEt)4", "note": "0.8 per nm²; O bonded to the surface's Zr at 2.29 Å, with 2 Zr–O and 5 Zr–F bonds of the slab opened; counted from a metastable form of the clean slab; its class is unchecked against measurements", "r²SCAN+rVV10": -1.64, "rev-vdW-DF2": -1.77, "HSE06-D3": -1.97, "ωB97M-V": -1.69}]}]}